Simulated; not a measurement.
{"series": "Wet etching by F⁻, with 3 further water molecules: Si–OSiH₃, with F or OSiH₃ on the centre", "what_changes": "the number of OSiH₃ groups on the centre", "about": "These values are gathered from the members' own records, and the series may have further members that aren't given here. A pair of members is compared in the methods that have both. The methods disagree on it if two put it in opposite orders, each by more than any stated margin, and it's otherwise too close to tell if one is within that margin. Signs are counted likewise. A percentage is null where the mean size is within the margin. Agreement between methods doesn't show that they're right.", "quantities": [{"quantity": "the free-energy barrier at 25 °C, in kJ/mol, as the largest rise from the separate reactants, their complex or an intermediate", "methods_and_checks": ["Each cluster is a free molecule, whose name gives the bond that breaks after a dash, or as atoms 1 and 2 of its SMILES, and one step's rate isn't a film's etch rate. The functionals' values are def2-TZVPD single points by PySCF 2.15.1, in SMD water unless another continuum is named, on B3LYP-D4's structures, which a learned potential proposed, and with B3LYP-D4's vibrations. Any CCSD(T) is Psi4 1.11's DLPNO, with MP2's correction to the basis limit and ωB97M-V's solvation. The separate reactants are the cluster alone, and the etchant with its waters, each at 1 mol/L but for water, which is pure. Every method's barrier is along the path whose top is the lowest found by ωB97M-V, though it may start from a minimum beside that path, and every method's highest free energy is on that same path, which needn't be the lowest by the other methods. These calculations missed their check against measurements. ωB97M-V's barriers are 13 kJ/mol (17%) off on average for molecules in water, and order 49 of 53 clearly different pairs rightly, but its differences are about as far off as the measured ones are large. Against films' etch rates it's 27 kJ/mol (30%) off for Si, Ge and their compounds, and 44 (54%) too low for metals' oxides. It orders only 24 of 35 clear pairs of films rightly, and wrongly makes nitride faster than silica in dilute HF, and Ge slower than Si in H₂O₂."], "members": [{"member": "SiF₃–OSiH₃", "note": "Associative.", "ωB97M-V": 39.6, "PBE0-D3(BJ)": 36.9, "r²SCAN-D4": 26.5, "LC-ωPBE-D3(BJ)": 34.5, "CCSD(T)": 56.2, "ωB97M-V in C-PCM": 42.7}, {"member": "Si(OSiH₃)F₂–OSiH₃", "note": "Associative.", "ωB97M-V": 56.8, "PBE0-D3(BJ)": 53.1, "r²SCAN-D4": 41.0, "LC-ωPBE-D3(BJ)": 51.9, "CCSD(T)": 74.4, "ωB97M-V in C-PCM": 61.2}, {"member": "Si(OSiH₃)₂F–OSiH₃", "note": "Associative. Its record lists a doubt.", "ωB97M-V": 72.9, "PBE0-D3(BJ)": 75.7, "r²SCAN-D4": 64.2, "LC-ωPBE-D3(BJ)": 82.9, "CCSD(T)": 78.5, "ωB97M-V in C-PCM": 74.7}, {"member": "Si(OSiH₃)₃–OSiH₃", "note": "Associative.", "ωB97M-V": 79.2, "PBE0-D3(BJ)": 85.6, "r²SCAN-D4": 74.1, "LC-ωPBE-D3(BJ)": 89.7, "ωB97M-V in C-PCM": 79.2}], "agreement": {"margin": 4.0, "all methods": {"on_each_member's_sign": {"agree": 4, "disagree": 0}, "on_each_pair's_order": {"agree": 6, "disagree": 0}}, "PBE0-D3(BJ) against ωB97M-V": {"on_each_member's_sign": {"agree": 4, "disagree": 0}, "on_each_pair's_order": {"agree": 6, "disagree": 0}, "mean_difference": 0.7, "mean_absolute_difference_as_percent_of_the_mean_size": 6.3, "mean_absolute_difference_in_changes_between_members_as_percent_of_their_mean_size": 26.5}, "r²SCAN-D4 against ωB97M-V": {"on_each_member's_sign": {"agree": 4, "disagree": 0}, "on_each_pair's_order": {"agree": 6, "disagree": 0}, "mean_difference": -10.7, "mean_absolute_difference_as_percent_of_the_mean_size": 17.2, "mean_absolute_difference_in_changes_between_members_as_percent_of_their_mean_size": 27.1}, "LC-ωPBE-D3(BJ) against ωB97M-V": {"on_each_member's_sign": {"agree": 4, "disagree": 0}, "on_each_pair's_order": {"agree": 6, "disagree": 0}, "mean_difference": 2.62, "mean_absolute_difference_as_percent_of_the_mean_size": 12.3, "mean_absolute_difference_in_changes_between_members_as_percent_of_their_mean_size": 45.7}, "ωB97M-V in C-PCM against ωB97M-V": {"on_each_member's_sign": {"agree": 4, "disagree": 0}, "on_each_pair's_order": {"agree": 6, "disagree": 0}, "mean_difference": 2.33, "mean_absolute_difference_as_percent_of_the_mean_size": 3.7, "mean_absolute_difference_in_changes_between_members_as_percent_of_their_mean_size": 10.7}, "CCSD(T) against ωB97M-V": {"on_each_member's_sign": {"agree": 3, "disagree": 0}, "on_each_pair's_order": {"agree": 3, "disagree": 0}, "mean_difference": 13.3, "mean_absolute_difference_as_percent_of_the_mean_size": 23.5, "mean_absolute_difference_in_changes_between_members_as_percent_of_their_mean_size": 36.0}}}, {"quantity": "the path's highest free energy above the separate reactants at 25 °C, in kJ/mol", "methods_and_checks": ["Each cluster is a free molecule, whose name gives the bond that breaks after a dash, or as atoms 1 and 2 of its SMILES, and one step's rate isn't a film's etch rate. The functionals' values are def2-TZVPD single points by PySCF 2.15.1, in SMD water unless another continuum is named, on B3LYP-D4's structures, which a learned potential proposed, and with B3LYP-D4's vibrations. Any CCSD(T) is Psi4 1.11's DLPNO, with MP2's correction to the basis limit and ωB97M-V's solvation. The separate reactants are the cluster alone, and the etchant with its waters, each at 1 mol/L but for water, which is pure. Every method's barrier is along the path whose top is the lowest found by ωB97M-V, though it may start from a minimum beside that path, and every method's highest free energy is on that same path, which needn't be the lowest by the other methods. These calculations missed their check against measurements. ωB97M-V's barriers are 13 kJ/mol (17%) off on average for molecules in water, and order 49 of 53 clearly different pairs rightly, but its differences are about as far off as the measured ones are large. Against films' etch rates it's 27 kJ/mol (30%) off for Si, Ge and their compounds, and 44 (54%) too low for metals' oxides. It orders only 24 of 35 clear pairs of films rightly, and wrongly makes nitride faster than silica in dilute HF, and Ge slower than Si in H₂O₂."], "members": [{"member": "SiF₃–OSiH₃", "ωB97M-V": 27.0, "PBE0-D3(BJ)": 30.9, "r²SCAN-D4": 24.1, "LC-ωPBE-D3(BJ)": 31.2, "CCSD(T)": 30.1, "ωB97M-V in C-PCM": 32.9}, {"member": "Si(OSiH₃)F₂–OSiH₃", "ωB97M-V": 47.7, "PBE0-D3(BJ)": 52.9, "r²SCAN-D4": 31.0, "LC-ωPBE-D3(BJ)": 51.9, "CCSD(T)": 70.3, "ωB97M-V in C-PCM": 49.1}, {"member": "Si(OSiH₃)₂F–OSiH₃", "ωB97M-V": 72.9, "PBE0-D3(BJ)": 75.7, "r²SCAN-D4": 64.2, "LC-ωPBE-D3(BJ)": 82.9, "CCSD(T)": 78.5, "ωB97M-V in C-PCM": 74.7}, {"member": "Si(OSiH₃)₃–OSiH₃", "ωB97M-V": 79.2, "PBE0-D3(BJ)": 85.6, "r²SCAN-D4": 74.1, "LC-ωPBE-D3(BJ)": 89.7, "ωB97M-V in C-PCM": 79.2}], "agreement": {"margin": 4.0, "all methods": {"on_each_member's_sign": {"agree": 4, "disagree": 0}, "on_each_pair's_order": {"agree": 6, "disagree": 0}}, "PBE0-D3(BJ) against ωB97M-V": {"on_each_member's_sign": {"agree": 4, "disagree": 0}, "on_each_pair's_order": {"agree": 6, "disagree": 0}, "mean_difference": 4.57, "mean_absolute_difference_as_percent_of_the_mean_size": 8.1, "mean_absolute_difference_in_changes_between_members_as_percent_of_their_mean_size": 6.7}, "r²SCAN-D4 against ωB97M-V": {"on_each_member's_sign": {"agree": 4, "disagree": 0}, "on_each_pair's_order": {"agree": 6, "disagree": 0}, "mean_difference": -8.35, "mean_absolute_difference_as_percent_of_the_mean_size": 14.7, "mean_absolute_difference_in_changes_between_members_as_percent_of_their_mean_size": 24.8}, "LC-ωPBE-D3(BJ) against ωB97M-V": {"on_each_member's_sign": {"agree": 4, "disagree": 0}, "on_each_pair's_order": {"agree": 6, "disagree": 0}, "mean_difference": 7.22, "mean_absolute_difference_as_percent_of_the_mean_size": 12.7, "mean_absolute_difference_in_changes_between_members_as_percent_of_their_mean_size": 13.6}, "ωB97M-V in C-PCM against ωB97M-V": {"on_each_member's_sign": {"agree": 4, "disagree": 0}, "on_each_pair's_order": {"agree": 6, "disagree": 0}, "mean_difference": 2.27, "mean_absolute_difference_as_percent_of_the_mean_size": 4.0, "mean_absolute_difference_in_changes_between_members_as_percent_of_their_mean_size": 10.0}, "CCSD(T) against ωB97M-V": {"on_each_member's_sign": {"agree": 3, "disagree": 0}, "on_each_pair's_order": {"agree": 3, "disagree": 0}, "mean_difference": 10.4, "mean_absolute_difference_as_percent_of_the_mean_size": 21.2, "mean_absolute_difference_in_changes_between_members_as_percent_of_their_mean_size": 42.5}}}]}